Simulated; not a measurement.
{"capacitor": "A film of polar (Pca2₁) Hf₀.₅Zr₀.₅O₂ (111), 6 cation planes thick, at the polar bulk's lattice, between Rh(111) electrodes, polarised upwards, with one O vacancy just above cation plane 4 (by its place in the cubic fluorite), on a site that is threefold in the bulk", "model": "It's a periodic stack at 0 K, which starts as one domain with abrupt, coherent interfaces, though the search may move their outermost anions. One slab of the electrode joins the film's top to the next image's bottom, which shorts the capacitor. The cell's area is 45.3 Å², each plane has 4 of the film's cations, and the electrodes are strained onto it. The alloy is one ordered arrangement, with the same composition in every layer, so its gap can differ from a random alloy's. Unless a change is named, the film starts stoichiometric, with each face ending in a whole plane of O, one for each outermost cation. Its polar axis is at about 55° to its normal. Polarisation is counted from the cubic fluorite's, with every O kept between its two planes of cations.", "method": "Plane-wave PAW DFT in VASP 6.6.1 at 520 eV, with 4 irreducible k-points, Gaussian smearing of 0.15 eV and no spin. For each face the learned potential PET-MAD proposed structures, from a basin-hopping search of the registry and the outermost atoms' places, at one orientation of the electrode. Where it found several low ones, they were ranked by three DFT steps each, in a film of 4 cation planes whose middle was held as in the bulk. The whole stack's atoms and its third cell vector were then relaxed in r²SCAN+rVV10, with PET-MAD proposing the steps. Every other method is a single point on that structure. In that relaxed stack PET-MAD tried 2 anions to take. After three DFT steps its best starts had 0.59 eV, 0.00 eV and 0.68 eV (from the unrelaxed site) over the one that was relaxed in r²SCAN+rVV10, as a neutral cell. The defect repeats every 45 Å² (2.2×10¹⁴ cm⁻²), with its nearest image 7.1 Å away. A defect can trade electrons with the electrodes, and a charged one is then a sheet of charge, which can cost more than a dilute one would. The O goes to O₂ at 0 K, with no zero-point energy or correction of the molecule's binding. Where atoms took each other's sites, the defect is given where it ended. The emptied site is carried with the cation planes beside it. The bands' shifts are those of the electrostatic potential at the cations. A barrier is the distance from the Fermi level to the film's band edge, extrapolated to its outermost cations along the straight line of the electrostatic potential at its middle's atoms, whose slope is the field. In a polar (001) fluorite that line is fitted with a tail from each face, which falls to 31% a plane, so its field is the one that the middle would have without the faces' distortions. r²SCAN+rVV10's edges are those of a crystal that repeats the film's middle, on a Γ-centred mesh and without spin–orbit coupling. A layer's offset is null where it lacks a fifth or more of the bulk's anions.", "known_errors": "These energies have no measured values to be checked against. Faces of nearly the same energy can have very different barriers, and the search can miss a lower one. Between HfO₂, Hf₀.₅Zr₀.₅O₂ and ZrO₂ on one electrode, beyond the usual shift between those films, 30% of the barriers differed by over 0.25 eV (14% of their mean), and the worst by 2.5 eV, which can reverse the change on switching. So such a difference may come from the face that was found, and not from the film or electrode.", "numerical_checks": "The relaxation took 15 DFT points, and left a largest force of 0.020 eV/Å. A single point with spin ended with no moment over 0.05 µB.", "doubts": ["Some of these results are doubtful; see the notes after them."], "the_film's_bulk": {"lattice": "stress-free", "atoms_in_its_cell": 12, "that_cell's_r²SCAN+rVV10_edges_A": [5.245, 5.035, 5.057], "angles_deg": [90.0, 90.0, 90.0], "gaps_eV": {"r²SCAN+rVV10": 4.59, "PBEsol": 4.03, "LDA": 3.97, "RPBE": 4.14, "TASK": 5.33, "HSE06": 5.75}, "the_polar_phase's_r²SCAN+rVV10_polarisation_across_the_film_uC_per_cm2": 31.9, "its_PBEsol_optical_permittivity": 5.31}, "the_electrodes": {"crystal": "fcc Rh", "face": "Rh(111)", "r²SCAN+rVV10_bulk_a_b_c_A": [3.795, 3.795, 3.795], "principal_strains_to_fit_the_film_percent": [3.2, 0.5], "atomic_planes": 5, "atoms_in_its_first_plane": {"Rh": 7}}, "energy_to_make_it_eV": {"r²SCAN+rVV10": 5.0, "PBEsol": 4.52, "LDA": 4.88, "RPBE": 4.23, "the_methods_agree_in_sign": "yes", "PBEsol_on_a_finer_k-mesh": 4.47}, "without_the_defect": {"outcome": "It stays polar, with 105% of the bulk's polarisation across its middle.", "r²SCAN+rVV10_barriers_at_the_bottom_and_top_eV": {"for_electrons": [2.06, 2.16], "for_holes": [2.53, 2.43]}, "r²SCAN+rVV10_upward_field_MV_per_cm": 0.7}, "r²SCAN+rVV10_surroundings": {"the_emptied_site": {"height_above_the_bottom_cation_plane_A": 8.57, "its_nearest_atoms_before_A": "Zr 2.04; Hf 2.12; Zr 2.16; O 2.52; O 2.71; O 2.73; O 2.79; O 2.79", "and_after_A": "O 1.54; O 1.78; Zr 1.92; O 2.13; Zr 2.15; Hf 2.49; O 2.74; O 2.76"}, "electrons_that_the_electrode's_own_atoms_gain_at_the_bottom_and_top_by_Bader": [0.65, 0.18], "cation_planes_from_the_bottom": {"height_A": [0.0, 2.96, 5.89, 8.8, 11.77, 14.71], "cations'_offset_above_their_layer's_anions_A": [-0.11, -0.08, -0.05, 0.09, 0.21, 0.3], "that_offset_in_the_bulk_A": [0.17, 0.17, 0.17, 0.17, 0.17, 0.17], "states_at_the_Fermi_level_per_eV_and_cation": [0.073, 0.0035, 0.00017, 0.00023, 0.0051, 0.087], "cations'_mean_Bader_charge_e": [2.57, 2.68, 2.68, 2.67, 2.67, 2.51], "that_offset_without_the_defect_A": [0.14, 0.18, 0.18, 0.18, 0.17, 0.23], "the_defect's_shift_of_the_bands_against_the_Fermi_level_eV": [-0.35, -0.33, -0.56, -0.56, -0.44, -0.12]}}, "r²SCAN+rVV10_structure": {"formula": "O47Hf12Zr12Rh35", "cell_A": [[-3.486, 6.227, 0.0], [-7.27, 0.0, 0.0], [0.529, -3.464, 28.837]], "only_these_atoms_are_printed": "those within 4.5 Å of the defect", "the_emptied_site_x_y_z_A": [-5.71, 5.07, 8.57], "atoms_x_y_z_A": "O -5.36 5.05 5.39; Hf -7.13 4.14 5.89; Zr -1.86 1.01 5.90; Zr -3.57 4.12 5.92; O -3.74 0.19 6.52; O -7.27 0.13 6.53; O -5.33 2.87 6.65; O -1.78 2.90 6.93; O -6.91 4.29 8.03; O -3.78 4.27 8.14; O -5.55 0.91 8.19; O -1.86 0.55 8.22; Zr -7.28 6.18 8.74; Zr -5.46 2.94 8.77; Hf -3.51 6.21 8.78; Hf -1.91 3.05 8.93; O -3.61 1.97 9.35; O -7.35 2.20 9.52; O -9.02 5.00 9.55; O -4.21 6.16 10.65; O -5.00 3.49 10.71; O -6.94 6.00 10.84; Hf -3.77 1.81 11.56; Hf -5.37 5.05 11.99; O -7.15 3.83 12.30"}, "notes_on_the_results": {"doubts": ["The polar offset reversed at cation planes 1, 2 and 3, so the energy includes that change in the film itself.", "Atoms near the defect ended up to 1.3 Å from their sites, so the energy includes their moving, and it may be spread over several sites.", "Atoms of the film over 6 Å from the defect moved by up to 1.4 Å, so the energy includes a change in the film itself.", "At one face or both, the electrode's atoms moved by a median of up to 0.9 Å against the film, so the energy includes its sliding or rearranging."]}, "run_times": ["r²SCAN+rVV10 relaxation of the film's bulk crystal in VASP (12 atoms): 830 s on 32 vCPUs (AMD EPYC).", "r²SCAN+rVV10, PBEsol, LDA, RPBE, TASK band edges of the film's bulk crystal in VASP (12 atoms): 117 s on 32 vCPUs (AMD EPYC).", "HSE06 band edges of the film's bulk crystal in VASP (12 atoms): 3,415 s on 32 vCPUs (AMD EPYC).", "r²SCAN+rVV10 Berry phases and PBEsol optical permittivity of the film's bulk crystal in VASP (12 atoms): 938 s on 32 vCPUs (AMD EPYC).", "r²SCAN+rVV10 relaxation of an electrode's bulk crystal in VASP (4 atoms): 387 s on 16 vCPUs (AMD EPYC).", "r²SCAN+rVV10 relaxation and single points of a molecule in VASP (2 atoms): 313 s on 16 vCPUs (AMD EPYC).", "search for an interface's structure with the learned potential PET-MAD, 2 runs (71 atoms): 302 to 363 s each on 32 vCPUs (AMD EPYC).", "first relaxation of a capacitor with the learned potential PET-MAD, 7 runs (83 to 107 atoms): 12 to 28 s each on 8 vCPUs (AMD EPYC, Intel Xeon).", "r²SCAN+rVV10 relaxation of a capacitor in VASP, with steps from PET-MAD, 12 runs (83 to 107 atoms): 942 to 3,243 s each on 32 vCPUs (AMD EPYC, Intel Xeon).", "search for a defect's site with the learned potential PET-MAD (107 atoms): 176 s on 32 vCPUs (AMD EPYC).", "r²SCAN+rVV10 single point of a capacitor in VASP, with Bader charges by critic2, 2 runs (106 to 107 atoms): 720 to 971 s each on 32 vCPUs (AMD EPYC, Intel Xeon).", "PBEsol, LDA, RPBE single points of a capacitor in VASP, 2 runs (106 to 107 atoms): 676 to 1,217 s each on 32 vCPUs (AMD EPYC).", "PBEsol single point of a capacitor in VASP, 2 runs (106 to 107 atoms): 571 to 751 s each on 32 vCPUs (AMD EPYC, Intel Xeon).", "r²SCAN+rVV10 single point of a capacitor with spin in VASP, 2 runs (106 to 107 atoms): 2,887 to 4,668 s each on 32 vCPUs (Intel Xeon).", "TASK single point of a capacitor in VASP (107 atoms): 729 s on 32 vCPUs (Intel Xeon).", "r²SCAN+rVV10 band edges and Berry phase of a crystal that repeats the film's middle in VASP (12 atoms): 97 s on 32 vCPUs (AMD EPYC)."]}